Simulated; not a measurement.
{"series": "Defects between the sites in zinc-blende BN, at the charge 0", "what_changes": "the guest", "about": "These values are gathered from the members' own records, and the series may have further members that aren't given here. A pair of members is compared in the methods that have both. The methods disagree on it if two put it in opposite orders, each by more than any stated margin, and it's otherwise too close to tell if one is within that margin. Signs are counted likewise. A percentage is null where the mean size is within the margin. Agreement between methods doesn't show that they're right.", "quantities": [{"quantity": "the relaxation volume, in Å³", "methods_and_checks": ["Plane-wave PAW DFT, from supercells' stresses, with each method on its own lattice. Against measurements, and as a share of their mean size, HSE06 missed the volumes of 12 dopants in Si, Ge, GaAs and diamond by 20% on average, the pressure shifts of 16 levels in Si, Ge, GaAs and InP by 19%, and the traceless dipoles of 6 defects in Si and diamond by 26%, with every clear sign right. Most of those levels' shifts are largely the band's own. No other host was checked, and so no oxide or nitride."], "members": [{"member": "an interstitial B", "HSE06": 12.3, "DD-r²SCAN": 12.4, "r²SCAN": 12.7}, {"member": "an interstitial H", "HSE06": 5.1, "DD-r²SCAN": 5.1, "r²SCAN": 5.2}, {"member": "an interstitial N", "HSE06": 10.5, "DD-r²SCAN": 10.5, "r²SCAN": 10.8}], "agreement": {"margin": 0.7, "all methods": {"on_each_member's_sign": {"agree": 3, "disagree": 0}, "on_each_pair's_order": {"agree": 3, "disagree": 0}}, "DD-r²SCAN against HSE06": {"on_each_member's_sign": {"agree": 3, "disagree": 0}, "on_each_pair's_order": {"agree": 3, "disagree": 0}, "mean_difference": 0.0333, "mean_absolute_difference_as_percent_of_the_mean_size": 0.4, "mean_absolute_difference_in_changes_between_members_as_percent_of_their_mean_size": 1.4}, "r²SCAN against HSE06": {"on_each_member's_sign": {"agree": 3, "disagree": 0}, "on_each_pair's_order": {"agree": 3, "disagree": 0}, "mean_difference": 0.267, "mean_absolute_difference_as_percent_of_the_mean_size": 2.9, "mean_absolute_difference_in_changes_between_members_as_percent_of_their_mean_size": 4.2}}}]}